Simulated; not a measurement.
{"formula": "Rb2HfGe3O9", "space_group": "P6_3/m", "property": "band gap", "method": {"name": "HSE06, without phonons or spin–orbit coupling, but for the values that name the coupling", "program": "dft", "known_error": "In our tests on crystals other than halides to which it gave 4 to 6 eV, HSE06 missed 14 measured band gaps by 0.4 eV on average, nearly always too narrow, and 28 edges of absorption by as much, either way."}, "notes": ["The change that spin–orbit coupling makes to the gap is from HSE06 made self-consistent with it."], "values": {"band_gap_eV": 5.53, "gap_type": "indirect", "valence_top_at": "M", "conduction_bottom_at": "Γ", "least_direct_gap_eV": 5.71, "least_direct_gap_at": "Γ", "band_gap_with_spin_orbit_eV": 5.53, "least_direct_gap_with_spin_orbit_eV": 5.7}, "structure": {"cell": {"a": 7.193, "c": 10.639}, "sites": [["Rb", "4f", "1/3", "2/3", 0.057], ["Hf", "2b", 0, 0, 0], ["Ge", "6h", 0.3753, 0.1271, 0.25], ["O", "6h", 0.4807, 0.4081, 0.25], ["O", "12i", 0.0167, 0.7716, 0.6108]], "relaxed_in": "r²SCAN", "starting_structure": "a guess, made by putting other elements into another crystal's structure, and relaxing or resizing it with learned potentials"}, "ground_state": {"method": "r²SCAN", "program": "dft", "energy_above_hull_meV_per_atom": 0, "band_gap_eV": 4.41, "band_gap_with_spin_orbit_eV": 4.41, "magnetic_order": "none"}, "run_times": {"this_property": ["HSE06 single point with band energies, 2 runs (30 atoms, 18 k-points): 30 s (bands at 1 k-point) and 38 s (bands at 2 k-points) on 16 vCPUs.", "HSE06+SOC single point with band energies (30 atoms, 18 k-points, bands at 1 k-point): 4.0 min on 32 vCPUs (Intel Xeon).", "Together these used 2.4 vCPU-hours."]}}